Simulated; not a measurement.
{"material": "Im-3m W(100) on P3₁21 Te(10-10)", "family": "metals on semiconductors and insulators", "design": {"substrate": "Te", "film": "W", "fit": 1}, "method": "One abrupt interface between two stoichiometric slabs in vacuum, at 0 K, with the film strained to the substrate. Indices are on the axes of each space group's standard setting. Each crystal was relaxed beforehand in r²SCAN+rVV10 in VASP. The learned potential PET-MAD ranked its faces and endings, and with D3 chose the arrangement, and but for magnetic metals and some other magnets set the film's thinning and inner displacements and each slab's far face, which DFT holds as they are. r²SCAN+rVV10 in our DFT code (PAW, 480 eV, dipole correction) relaxed up to 6 Å on each side of the interface, and the same atoms of each slab alone, for up to three pairs of endings. The values are those of the pair with the highest work of separation less the cost of its two cuts, which is the potential's less what the bare slabs gain in DFT. Band edges are those of the unstrained bulk crystals in HSE06, plus any spin–orbit shift from r²SCAN in VASP, lined up by the atoms' potentials in each slab's middle, and followed to the interface along any field there.", "check_against_measurements": {"summary": "The barriers were compared with published measurements on 249 pairs, whatever face was measured and with a pair's two barriers related by its measured gap, and were 0.45 eV off for electrons and 0.53 for holes (root mean square), with the largest misses on wide gaps. Their differences between two substrates under one metal beat predicting none, though for electrons only narrowly without the gaps of over 5 eV, but those between two metals on one substrate didn't: they were 0.44 eV off against 0.38, though 70% of those measured at 0.2 eV or more had the right sign. The works were compared with those of 62 pairs, mostly from liquid drops on ceramics or glass and then raised by 28% (the median by which the solid metals' calculated surface energies exceed their liquids' measured surface tensions), and were 0.76 J/m² too high on average, most of all on nitrides, SiC and diamond, and their differences were worse than predicting none (1.04 against 0.54 J/m²). The dipole is unchecked. Where two metals' barriers were calculated to differ by 0.65 eV or more, the measured difference was typically a third of that, so a ranking of metals is the calculation's, and may not hold in real contacts. The 25 electron barriers that were calculated at 0.6 eV or less, with 1.5 eV or more for holes, were 0.5 eV too low on average. About a fifth of the library was added after this comparison: most of its magnets, ordered alloys and semimetals, every crystal of over 24 atoms, and those with Pr, Nd or a noble gas. Eleven electron barriers with those metals, seven of them Cr's, were then 0.77 eV off, or 0.43 without Cr on BN, which was 2.2 eV too low. Three more were stopped unfinished.", "properties": {"electron barrier": {"bar": "missed, with an error in a change of substrate of 0.63 eV, against a bar of 0.40 and 1.31 for predicting no change", "least_change_taken_as_resolved": "0.65 eV"}, "hole barrier": {"bar": "missed, with an error in a change of substrate of 0.80 eV, against a bar of 0.40 and 1.71 for predicting no change", "least_change_taken_as_resolved": "0.8 eV"}}, "failed": {"a barrier's change between two metals on one substrate": "an error of 0.44 eV, against a bar of 0.40 and 0.38 for predicting no change", "work of separation": "an error in a change of 1.04 J/m², against a bar of 0.45 and 0.54 for predicting no change"}}, "known_limit": "Against measurements of liquid metals on crystals with a gap, this method's works of separation did worse than predicting no change. They are those of ideal, clean faces, and can be many times the measured ones, above all on diamond, SiC and nitrides.", "warnings": ["Nothing tests how far the two crystals would react in time, or whether this interface could be grown. Other faces, endings or oxygen contents can give very different values."], "caution": "Some of these results are doubtful; see the notes after them.", "substrate": {"formula": "Te", "space_group": "P3_121", "lattice_lengths_A": [4.467, 4.467, 5.95], "face": "(10-10)", "cells_in_the_ending": 1, "outer_planes_before_relaxing": "Te, Te at 1.0 Å, Te at 2.1 Å", "hse06_gap_eV": 0.41, "r2scan_rvv10_gap_without_spin_orbit_coupling_eV": 0.34, "spin_orbit_coupling_included": true, "bare_ionisation_energy_eV": 4.7, "bare_electron_affinity_eV": 4.29}, "film": {"formula": "W", "space_group": "Im-3m", "lattice_lengths_A": [3.159, 3.159, 3.159], "face": "(100)", "cells_in_the_ending": 1, "outer_planes_before_relaxing": "W, W at 1.6 Å", "note": "The lattice lengths are the unstrained crystal's, and the bare levels the strained film's.", "bare_work_function_eV": 4.46}, "fit": "8 cells of W(100) on 3 of Te(10-10), with [01-1] along [1-210], in 79.7 Å² and 118 atoms; the film is strained by +0.0% and −0.1% in the plane and +0.1% along its normal", "values": {"electron_barrier_eV": 0.31, "hole_barrier_eV": 0.1, "work_of_separation_J_per_m2": 3.37, "shortest_distance_across_A": 2.63, "interface_dipole_eV": -0.14}, "standard_errors": {}, "definitions": {"electron_barrier_eV": "The substrate's conduction edge less the Fermi level.", "hole_barrier_eV": "The Fermi level less the substrate's valence edge.", "work_of_separation_J_per_m2": "The energy to part the interface into two relaxed slabs, with the film still strained.", "shortest_distance_across_A": "The shortest distance between an atom of the substrate and one of the film.", "interface_dipole_eV": "How far joining raises the film's levels against the substrate's, from where a common vacuum level puts them."}, "search": ["the learned potential PET-MAD, with D3's dispersion, relaxed 32 placings, and has a work of separation of 3.39 J/m² for this one", "Te ends, before relaxing and in one cell of its face, in Te, Te at 1.0 Å, Te at 2.1 Å"], "other_endings": [], "bonding": "shortest distance across 2.63 Å (W–Te, the film's atom first); contacts within 1.17 times their covalent radii and 0.7 Å of both atoms' shortest: W–Te 33.9 per nm² at 2.63–3.38 Å", "structure": {"cell_A": [[4.467, 0.0, 0.0], [0.0, 17.851, 0.0], [0.0, 0.0, 48.0]], "symbols": "Te Te Te Te Te Te Te Te Te Te Te Te Te Te Te Te Te Te Te Te Te Te Te Te Te Te Te Te Te Te Te Te Te Te Te Te Te Te Te Te Te Te Te Te Te Te Te Te Te Te Te Te Te Te W W W W W W W W W W W W W W W W W W W W W W W W W W W W W W W W W W W W W W W W W W W W W W W W W W W W W W W W W W W W W W W W", "substrate_atoms": 54, "positions_from_the_learned_potential_A": [[2.75, 17.74, 6.77], [1.07, 1.9, 7.69], [2.82, 3.88, 8.8], [0.57, 17.84, 10.69], [3.28, 1.98, 11.71], [0.59, 3.97, 12.73], [2.83, 0.0, 14.55], [1.05, 1.98, 15.58], [2.83, 3.97, 16.6], [0.59, 0.0, 18.42], [3.28, 1.98, 19.44], [0.59, 3.97, 20.47], [2.83, 0.0, 22.29], [1.05, 1.98, 23.31], [3.28, 4.42, 24.53], [0.18, 0.78, 25.63], [1.72, 2.13, 28.58], [3.97, 4.8, 28.44], [2.75, 5.84, 6.77], [1.07, 7.85, 7.69], [2.82, 9.83, 8.8], [0.57, 5.94, 10.69], [3.28, 7.93, 11.71], [0.59, 9.92, 12.73], [2.83, 5.95, 14.55], [1.05, 7.93, 15.58], [2.83, 9.92, 16.6], [0.59, 5.95, 18.42], [3.28, 7.93, 19.44], [0.59, 9.92, 20.47], [2.83, 5.95, 22.29], [1.05, 7.93, 23.31], [3.26, 10.45, 24.6], [0.22, 6.62, 25.69], [3.93, 8.49, 28.53], [1.72, 11.21, 28.51], [2.75, 11.79, 6.77], [1.07, 13.8, 7.69], [2.82, 15.78, 8.8], [0.57, 11.89, 10.69], [3.28, 13.88, 11.71], [0.59, 15.87, 12.73], [2.83, 11.9, 14.55], [1.05, 13.88, 15.58], [2.83, 15.87, 16.6], [0.59, 11.9, 18.42], [3.28, 13.88, 19.44], [0.59, 15.87, 20.47], [2.83, 11.9, 22.29], [1.05, 13.88, 23.31], [3.24, 16.34, 24.55], [0.19, 12.78, 25.68], [1.7, 14.94, 28.52], [3.93, 17.51, 28.57], [1.72, 10.93, 41.23], [1.71, 8.7, 39.83], [1.71, 10.93, 38.18], [1.71, 8.7, 36.63], [1.71, 10.93, 35.06], [1.71, 8.7, 33.48], [1.72, 10.92, 31.94], [3.96, 10.78, 30.32], [1.72, 15.39, 41.23], [1.71, 13.16, 39.83], [1.71, 15.39, 38.18], [1.71, 13.16, 36.63], [1.71, 15.4, 35.03], [1.71, 13.16, 33.51], [1.71, 15.39, 31.9], [3.95, 15.4, 30.35], [3.95, 13.16, 41.23], [3.95, 10.93, 39.83], [3.94, 13.16, 38.18], [3.94, 10.93, 36.63], [3.94, 13.17, 35.04], [3.94, 10.93, 33.49], [3.95, 13.14, 31.88], [1.71, 13.11, 30.47], [1.72, 2.01, 41.23], [1.71, 17.63, 39.83], [1.71, 2.01, 38.18], [1.71, 17.63, 36.63], [1.71, 2.0, 35.02], [1.71, 17.62, 33.44], [1.71, 2.0, 31.84], [3.95, 1.92, 30.3], [3.95, 17.63, 41.23], [3.95, 15.4, 39.83], [3.94, 17.63, 38.18], [3.94, 15.39, 36.63], [3.94, 17.63, 35.02], [3.94, 15.39, 33.47], [3.94, 17.62, 31.86], [1.7, 17.56, 30.24], [1.72, 6.47, 41.23], [1.71, 4.24, 39.83], [1.71, 6.47, 38.18], [1.71, 4.24, 36.63], [1.71, 6.46, 35.03], [1.71, 4.23, 33.45], [1.72, 6.49, 31.86], [3.95, 6.55, 30.45], [3.95, 4.24, 41.23], [3.95, 2.01, 39.83], [3.94, 4.24, 38.18], [3.94, 2.01, 36.63], [3.94, 4.23, 35.02], [3.94, 2.01, 33.44], [3.95, 4.23, 31.85], [1.71, 4.24, 30.32], [3.95, 8.7, 41.23], [3.95, 6.47, 39.83], [3.94, 8.7, 38.18], [3.94, 6.47, 36.63], [3.94, 8.69, 35.05], [3.94, 6.46, 33.5], [3.95, 8.72, 31.94], [1.71, 8.88, 30.31]], "relaxed_positions_A": [[2.75, 17.74, 6.77], [1.07, 1.9, 7.69], [2.82, 3.88, 8.8], [0.57, 17.84, 10.69], [3.28, 1.98, 11.71], [0.59, 3.97, 12.73], [2.83, 0.0, 14.55], [1.05, 1.98, 15.58], [2.83, 3.97, 16.6], [0.59, 0.0, 18.42], [3.28, 1.98, 19.44], [0.59, 3.97, 20.47], [2.83, 0.0, 22.29], [1.05, 1.98, 23.31], [3.29, 4.41, 24.5], [0.29, 0.74, 25.61], [1.73, 2.15, 28.56], [3.97, 4.85, 28.42], [2.75, 5.84, 6.77], [1.07, 7.85, 7.69], [2.82, 9.83, 8.8], [0.57, 5.94, 10.69], [3.28, 7.93, 11.71], [0.59, 9.92, 12.73], [2.83, 5.95, 14.55], [1.05, 7.93, 15.58], [2.83, 9.92, 16.6], [0.59, 5.95, 18.42], [3.28, 7.93, 19.44], [0.59, 9.92, 20.47], [2.83, 5.95, 22.29], [1.05, 7.93, 23.31], [3.21, 10.41, 24.54], [0.34, 6.6, 25.65], [3.93, 8.49, 28.56], [1.72, 11.21, 28.54], [2.75, 11.79, 6.77], [1.07, 13.8, 7.69], [2.82, 15.78, 8.8], [0.57, 11.89, 10.69], [3.28, 13.88, 11.71], [0.59, 15.87, 12.73], [2.83, 11.9, 14.55], [1.05, 13.88, 15.58], [2.83, 15.87, 16.6], [0.59, 11.9, 18.42], [3.28, 13.88, 19.44], [0.59, 15.87, 20.47], [2.83, 11.9, 22.29], [1.05, 13.88, 23.31], [3.24, 16.33, 24.51], [0.27, 12.72, 25.63], [1.71, 14.93, 28.53], [3.93, 17.51, 28.56], [1.72, 10.93, 41.22], [1.71, 8.7, 39.82], [1.71, 10.93, 38.17], [1.71, 8.7, 36.63], [1.71, 10.93, 35.04], [1.71, 8.7, 33.49], [1.71, 10.92, 31.91], [3.95, 10.83, 30.35], [1.72, 15.4, 41.22], [1.71, 13.16, 39.82], [1.71, 15.39, 38.17], [1.71, 13.16, 36.63], [1.71, 15.4, 35.02], [1.71, 13.17, 33.5], [1.71, 15.39, 31.87], [3.94, 15.43, 30.36], [3.95, 13.16, 41.22], [3.95, 10.93, 39.82], [3.95, 13.16, 38.17], [3.95, 10.93, 36.63], [3.94, 13.17, 35.03], [3.94, 10.93, 33.49], [3.94, 13.15, 31.88], [1.71, 13.11, 30.46], [1.72, 2.01, 41.22], [1.71, 17.63, 39.82], [1.71, 2.01, 38.17], [1.71, 17.63, 36.63], [1.71, 2.0, 35.01], [1.71, 17.62, 33.45], [1.71, 2.01, 31.83], [3.95, 1.91, 30.31], [3.95, 17.63, 41.22], [3.95, 15.4, 39.82], [3.95, 17.63, 38.17], [3.95, 15.39, 36.63], [3.94, 17.63, 35.01], [3.94, 15.39, 33.48], [3.94, 17.61, 31.85], [1.7, 17.63, 30.26], [1.72, 6.47, 41.22], [1.71, 4.24, 39.82], [1.71, 6.47, 38.17], [1.71, 4.24, 36.63], [1.71, 6.46, 35.03], [1.71, 4.24, 33.46], [1.71, 6.49, 31.87], [3.95, 6.54, 30.44], [3.95, 4.24, 41.22], [3.95, 2.01, 39.82], [3.95, 4.24, 38.17], [3.95, 2.01, 36.63], [3.95, 4.23, 35.02], [3.95, 2.01, 33.45], [3.95, 4.23, 31.85], [1.71, 4.22, 30.32], [3.95, 8.7, 41.22], [3.95, 6.47, 39.82], [3.95, 8.7, 38.17], [3.95, 6.47, 36.63], [3.94, 8.7, 35.03], [3.95, 6.46, 33.49], [3.94, 8.72, 31.9], [1.71, 8.83, 30.34]], "largest_force_eV_per_A": 0.076}, "notes_on_the_results": {"warnings": ["The joined cell has rearranged, moving an atom of Te in Te by 2.3 Å, and another search could end elsewhere."]}, "run_times": ["structure search with the learned potential PET-MAD and D3 (118 atoms): 164 s on 16 vCPUs (AMD EPYC).", "r²SCAN+rVV10 potentials and edges of a bulk crystal in our DFT code (3 atoms): 4 s on 16 vCPUs (AMD EPYC).", "HSE06 band edges of a bulk crystal in our DFT code (3 atoms): 7 s on 16 vCPUs (AMD EPYC).", "r²SCAN+rVV10 relaxation of a slab in our DFT code, 3 runs (54 to 118 atoms): 62 to 532 s each on 16 vCPUs (AMD EPYC).", "r²SCAN+rVV10 single point of a slab in our DFT code, 3 runs (54 to 118 atoms): 78 to 232 s each on 16 vCPUs (AMD EPYC)."]}